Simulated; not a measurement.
{"material": "P4/nmm AcOBr(001) on P-4m2 InGaSb₂(001) [zincblende (100)]", "family": "junctions of semiconductors and insulators", "design": {"substrate": "InGaSb2", "film": "AcOBr", "fit": 1}, "method": "One abrupt interface between two stoichiometric slabs in vacuum, at 0 K, with the film strained to the substrate. Indices are on the axes of each space group's standard setting. Each crystal was relaxed beforehand in r²SCAN+rVV10 in VASP. The learned potential PET-MAD ranked its faces and endings, and with D3 chose the arrangement, and but for magnetic metals and some other magnets set the film's thinning and inner displacements and each slab's far face, which DFT holds as they are. r²SCAN+rVV10 in our DFT code (PAW, 480 eV, dipole correction) relaxed up to 6 Å on each side of the interface, and the same atoms of each slab alone, for up to three pairs of endings. The values are those of the pair with the highest work of separation less the cost of its two cuts, which is the potential's less what the bare slabs gain in DFT. Band edges are those of the unstrained bulk crystals in HSE06, plus any spin–orbit shift from r²SCAN in VASP, lined up by the atoms' potentials in each slab's middle, and followed to the interface along any field there.", "check_against_measurements": {"summary": "The valence offsets were compared with published measurements on 103 pairs, whatever face was measured, and the conduction offsets on 40, many of them derived from measured gaps. They were 0.91 and 0.93 eV off (root mean square). Half of the valence offsets were within 0.38 eV, but 19 missed by over 1 eV, and the worst by 3.9 eV. Sorted afterwards, those with a face that is said to be made neutral by a partly filled plane, or with a warning of a field, did no better than predicting no change, and those with a gap of over 6 eV were about 1.2 eV off. The work and the dipole are unchecked. About a fifth of the library was added after this comparison: most of its magnets, ordered alloys and semimetals, every crystal of over 24 atoms, and those with Pr, Nd or a noble gas.", "properties": {"valence offset": {"bar": "missed, with a mean error in a change of 0.92 eV, against a bar of 0.35 and 1.76 for predicting no change", "least_change_taken_as_resolved": "0.95 eV"}, "conduction offset": {"bar": "missed, with a mean error in a change of 0.70 eV, against a bar of 0.35 and 1.42 for predicting no change", "least_change_taken_as_resolved": "0.95 eV"}}}, "warnings": ["Under this face, InGaSb₂'s ordered cell has planes with unlike shares of In and Ga, where a random alloy's are alike. So its bare levels and the values belong to this ordering and ending, and needn't be the alloy's.", "InGaSb₂ is a small ordered cell, which stands for a crystal whose mixed atoms are usually disordered. Its gap and band edges may differ from a random one's by a few tenths of an eV.", "Nothing tests how far the two crystals would react in time, or whether this interface could be grown. Other faces, endings or oxygen contents can give very different values."], "caution": "Some of these results are doubtful; see the notes after them.", "substrate": {"formula": "InGaSb2", "space_group": "P-4m2", "lattice_lengths_A": [4.445, 4.445, 6.388], "face": "(001)", "cells_in_the_ending": 2, "outer_planes_before_relaxing": "Ga, Sb₂ at 1.5 Å", "on_the_relaxed_bare_face": "each element's outermost atom lies at a depth of 0.0 Å for Sb, 0.0 Å for Ga and 1.8 Å for In", "hse06_gap_eV": 0.11, "r2scan_rvv10_gap_without_spin_orbit_coupling_eV": 0.06, "spin_orbit_coupling_included": true, "bare_ionisation_energy_eV": 4.36, "bare_electron_affinity_eV": 4.25}, "film": {"formula": "AcOBr", "space_group": "P4/nmm", "lattice_lengths_A": [4.295, 4.295, 7.497], "face": "(001)", "cells_in_the_ending": 1, "outer_planes_before_relaxing": "Br, Ac at 1.5 Å, O₂ at 2.7 Å", "on_the_relaxed_bare_face": "each element's outermost atom lies at a depth of 0.0 Å for Br, 1.5 Å for Ac and 2.7 Å for O", "note": "The lattice lengths are the unstrained crystal's, and the bare levels the strained film's.", "hse06_gap_eV": 5.18, "r2scan_rvv10_gap_without_spin_orbit_coupling_eV": 4.58, "spin_orbit_coupling_included": true, "bare_ionisation_energy_eV": 7.42, "bare_electron_affinity_eV": 2.24}, "fit": "2 cells of AcOBr(001) on 2 of InGaSb₂(001), with [1-10] along [110], in 39.5 Å² and 68 atoms; the film is strained by +3.5% and +3.5% in the plane and −4.1% along its normal", "values": {"valence_offset_eV": -3.21, "conduction_offset_eV": 1.86, "work_of_separation_J_per_m2": 0.48, "shortest_distance_across_A": 2.97, "interface_dipole_eV": -0.14, "alignment": "straddling (type I), with the lower conduction edge in InGaSb₂ and the higher valence edge in InGaSb₂"}, "standard_errors": {"work_of_separation_J_per_m2": 0.01, "valence_offset_eV": 0.05, "conduction_offset_eV": 0.05, "interface_dipole_eV": 0.08, "shortest_distance_across_A": 0.04}, "definitions": {"valence_offset_eV": "The film's valence edge less the substrate's.", "conduction_offset_eV": "The film's conduction edge less the substrate's.", "work_of_separation_J_per_m2": "The energy to part the interface into two relaxed slabs, with the film still strained.", "shortest_distance_across_A": "The shortest distance between an atom of the substrate and one of the film.", "interface_dipole_eV": "How far joining raises the film's levels against the substrate's, from where a common vacuum level puts them.", "standard_errors": "Rough allowances for tied endings, a field in a slab, charge in r²SCAN's bands or a semimetal's gap on the k-mesh. They aren't statistical, and leave out the method's own error."}, "search": ["the learned potential PET-MAD, with D3's dispersion, relaxed 32 placings of 2 pairs of endings, and has a work of separation of 0.61 J/m² for this one", "InGaSb₂(001) is made neutral by a partly filled outer plane, and ends, before relaxing and in 2 cells of its face, in Ga, Sb₂ at 1.5 Å", "AcOBr ends, before relaxing and in one cell of its face, in Br, Ac at 1.5 Å, O₂ at 2.7 Å", "InGaSb₂'s indices are on its ordered cell's axes, and its (001) is the (100) face of its parent zincblende"], "other_endings": ["in the same DFT with InGaSb₂ ending in In, Sb₂ at 1.7 Å, which ranks 0.01 J/m² behind: valence offset −3.31 eV, conduction offset +1.77 eV, dipole +0.01 eV and work of separation 0.51 J/m², with a bare ionisation energy of 4.11 eV for InGaSb₂ and Br–In nearest across (its joined cell's furthest atom, of In, moved 1.34 Å; less sure, for a rearranged joined cell and a rearranged bare slab)", "another pair of endings ties with the first, in this ranking or in the potential's alone, so its values could have come first"], "bonding": "shortest distance across 2.97 Å (Br–Ga, the film's atom first); contacts within 1.17 times their covalent radii and 0.7 Å of both atoms' shortest: Ac–Sb 5.1 per nm² at 3.80 Å", "structure": {"cell_A": [[4.445, 4.445, 0.0], [-4.445, 4.445, 0.0], [0.0, 0.0, 57.6]], "symbols": "Ga Sb Sb In In Sb Sb Ga Ga Sb Sb In In Sb Sb Ga Ga Sb Sb In In Sb Sb Ga Ga Sb Sb In In Sb Sb Ga Br Ac O O Ac Br Br Ac O O Ac Br Br Ac O O Ac Br Br Ac O O Ac Br Br Ac O O Ac Br Br Ac O O Ac Br", "substrate_atoms": 32, "positions_from_the_learned_potential_A": [[2.22, 2.22, 6.51], [2.22, 4.73, 6.52], [-2.22, 4.17, 6.52], [0.0, 0.0, 8.31], [-0.0, 4.45, 8.31], [-0.0, 6.67, 10.04], [0.01, 2.23, 10.04], [2.22, 2.22, 11.51], [-2.22, 2.22, 11.51], [2.22, 4.44, 12.99], [-2.22, 4.44, 12.99], [0.0, 0.0, 14.7], [0.0, 4.44, 14.7], [0.0, 6.67, 16.41], [0.0, 2.22, 16.41], [2.22, 2.22, 17.9], [-2.22, 2.22, 17.9], [2.22, 4.44, 19.38], [-2.22, 4.44, 19.38], [0.0, 0.0, 21.09], [0.0, 4.44, 21.09], [0.0, 6.67, 22.8], [0.0, 2.22, 22.8], [2.22, 2.22, 24.28], [-2.22, 2.22, 24.28], [2.22, 4.46, 25.76], [-2.22, 4.43, 25.76], [0.0, 8.88, 27.46], [0.0, 4.44, 27.46], [-0.32, 6.67, 29.2], [0.34, 2.21, 29.2], [-2.22, 2.22, 29.39], [-0.0, 2.22, 51.09], [2.23, 4.44, 49.59], [0.01, 4.44, 48.43], [-2.21, 6.66, 48.43], [0.0, 2.21, 47.27], [2.23, 4.44, 45.86], [0.01, 2.21, 43.9], [2.23, 4.44, 42.46], [0.0, 4.44, 41.28], [-2.22, 6.66, 41.28], [0.0, 2.21, 40.11], [2.23, 4.44, 38.66], [0.01, 2.21, 36.71], [2.23, 4.45, 35.25], [0.01, 4.44, 34.12], [-2.21, 6.66, 34.08], [0.02, 2.22, 32.92], [2.22, 4.57, 31.54], [-0.0, 6.66, 51.09], [-2.22, 4.44, 49.59], [-4.44, 4.44, 48.43], [-2.21, 2.22, 48.43], [0.0, 6.66, 47.27], [-2.22, 4.44, 45.86], [0.01, 6.66, 43.9], [-2.22, 4.44, 42.46], [0.0, 8.88, 41.28], [2.23, 6.66, 41.28], [0.0, 6.66, 40.11], [-2.22, 4.44, 38.66], [0.01, 6.66, 36.71], [-2.21, 4.43, 35.25], [-4.43, 4.44, 34.11], [-2.21, 2.22, 34.15], [0.0, 6.67, 32.93], [-2.21, 4.31, 31.53]], "relaxed_positions_A": [[2.22, 2.22, 6.51], [2.22, 4.73, 6.52], [-2.22, 4.17, 6.52], [0.0, 0.0, 8.31], [0.0, 4.45, 8.31], [-0.0, 6.67, 10.04], [0.01, 2.23, 10.04], [2.22, 2.22, 11.51], [-2.22, 2.22, 11.51], [2.22, 4.44, 12.99], [-2.22, 4.44, 12.99], [0.0, 0.0, 14.7], [0.0, 4.44, 14.7], [0.0, 6.67, 16.41], [0.0, 2.22, 16.41], [2.22, 2.22, 17.9], [-2.22, 2.22, 17.9], [2.22, 4.44, 19.38], [-2.22, 4.44, 19.38], [0.0, 0.0, 21.09], [0.0, 4.44, 21.09], [0.0, 6.67, 22.8], [0.0, 2.22, 22.8], [2.22, 2.22, 24.28], [-2.22, 2.22, 24.28], [2.22, 4.46, 25.76], [-2.22, 4.43, 25.76], [0.0, 8.89, 27.47], [0.0, 4.44, 27.47], [-0.3, 6.67, 29.21], [0.31, 2.22, 29.21], [-2.22, 2.22, 29.46], [-0.0, 2.22, 51.15], [2.23, 4.45, 49.65], [0.01, 4.45, 48.5], [-2.21, 6.67, 48.5], [0.0, 2.22, 47.33], [2.23, 4.44, 45.92], [0.01, 2.22, 43.97], [2.23, 4.44, 42.53], [0.0, 4.44, 41.35], [-2.22, 6.66, 41.35], [0.01, 2.22, 40.17], [2.23, 4.44, 38.73], [0.01, 2.22, 36.78], [2.23, 4.44, 35.34], [0.01, 4.44, 34.17], [-2.22, 6.66, 34.14], [0.01, 2.22, 33.0], [2.23, 4.56, 31.56], [-0.0, 6.67, 51.15], [-2.22, 4.45, 49.65], [-4.44, 4.45, 48.5], [-2.21, 2.22, 48.5], [0.0, 6.66, 47.33], [-2.22, 4.44, 45.92], [0.01, 6.66, 43.97], [-2.22, 4.44, 42.53], [0.0, 8.89, 41.35], [2.23, 6.66, 41.35], [0.01, 6.66, 40.17], [-2.22, 4.44, 38.73], [0.01, 6.66, 36.78], [-2.22, 4.44, 35.34], [-4.44, 4.44, 34.17], [-2.22, 2.22, 34.2], [0.01, 6.66, 33.0], [-2.22, 4.32, 31.56]], "largest_force_eV_per_A": 0.025}, "notes_on_the_results": {"warnings": ["InGaSb₂'s bare levels, and so the dipole, are those of its partly filled plane, and may be far from a real surface's. So may the line-up, where the crystals hardly bond.", "r²SCAN inverts InGaSb₂'s bands, at least with spin–orbit coupling, so its shifts are those of its p and s levels at Γ, which were told apart once beforehand. Its edges are less sure for that.", "In the slab of AcOBr, the elements' potentials have shifted from the bulk's by amounts that differ by 0.27 eV, and their mean places its edges.", "The joined cell has rearranged, moving an atom of Ga in InGaSb₂ by 1.2 Å, and another search could end elsewhere.", "Alone, the slab of InGaSb₂ has rearranged, moving an atom of Ga by 1.4 Å, much as in the joined cell. Its bare levels are that slab's, and the work is measured against it."]}, "run_times": ["structure search with the learned potential PET-MAD and D3 (68 atoms): 106 s on 16 vCPUs (AMD EPYC).", "r²SCAN+rVV10 potentials and edges of a bulk crystal in our DFT code (4 atoms): 4 s on 16 vCPUs (AMD EPYC).", "HSE06 band edges of a bulk crystal in our DFT code (4 atoms): 6 s on 16 vCPUs (AMD EPYC).", "r²SCAN+rVV10 potentials and edges of a bulk crystal in our DFT code (6 atoms): 6 s on 16 vCPUs (AMD EPYC).", "HSE06 band edges of a bulk crystal in our DFT code (6 atoms): 75 s on 16 vCPUs (AMD EPYC).", "r²SCAN+rVV10 relaxation of a slab in our DFT code, 3 runs (36 to 68 atoms): 170 to 2,306 s each on 16 vCPUs (AMD EPYC, Intel Xeon).", "r²SCAN+rVV10 single point of a slab in our DFT code, 3 runs (36 to 68 atoms): 97 to 1,002 s each on 16 vCPUs (AMD EPYC, Intel Xeon).", "r²SCAN+rVV10 relaxation of a slab in our DFT code, 2 runs (32 atoms): 41 to 46 s each on 16 vCPUs (AMD EPYC, Intel Xeon).", "r²SCAN+rVV10 single point of a slab in our DFT code, 2 runs (32 atoms): 15 to 86 s each on 16 vCPUs (AMD EPYC, Intel Xeon)."]}